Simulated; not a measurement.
{"material": "P-4m2 CdZnTe₂(100) [zincblende (110)] on Cmcm BaZnOS(110)", "family": "junctions of semiconductors and insulators", "design": {"substrate": "BaZnOS", "film": "CdZnTe2", "fit": 1}, "method": "One abrupt interface between two stoichiometric slabs in vacuum, at 0 K, with the film strained to the substrate. Indices are on the axes of each space group's standard setting. Each crystal was relaxed beforehand in r²SCAN+rVV10 in VASP. The learned potential PET-MAD ranked its faces and endings, and with D3 chose the arrangement, and but for magnetic metals and some other magnets set the film's thinning and inner displacements and each slab's far face, which DFT holds as they are. r²SCAN+rVV10 in our DFT code (PAW, 480 eV, dipole correction) relaxed up to 6 Å on each side of the interface, and the same atoms of each slab alone, for up to three pairs of endings. The values are those of the pair with the highest work of separation less the cost of its two cuts, which is the potential's less what the bare slabs gain in DFT. Band edges are those of the unstrained bulk crystals in HSE06, plus any spin–orbit shift from r²SCAN in VASP, lined up by the atoms' potentials in each slab's middle, and followed to the interface along any field there.", "check_against_measurements": {"summary": "The valence offsets were compared with published measurements on 103 pairs, whatever face was measured, and the conduction offsets on 40, many of them derived from measured gaps. They were 0.91 and 0.93 eV off (root mean square). Half of the valence offsets were within 0.38 eV, but 19 missed by over 1 eV, and the worst by 3.9 eV. Sorted afterwards, those with a face that is said to be made neutral by a partly filled plane, or with a warning of a field, did no better than predicting no change, and those with a gap of over 6 eV were about 1.2 eV off. The work and the dipole are unchecked. About a fifth of the library was added after this comparison: most of its magnets, ordered alloys and semimetals, every crystal of over 24 atoms, and those with Pr, Nd or a noble gas.", "properties": {"valence offset": {"bar": "missed, with a mean error in a change of 0.92 eV, against a bar of 0.35 and 1.76 for predicting no change", "least_change_taken_as_resolved": "0.95 eV"}, "conduction offset": {"bar": "missed, with a mean error in a change of 0.70 eV, against a bar of 0.35 and 1.42 for predicting no change", "least_change_taken_as_resolved": "0.95 eV"}}}, "known_limit": "Our DFT code often warns that a k-mesh, which is shifted off Γ, lacks the crystal's symmetry. For 107 bulk crystals with that warning, the HSE06 gaps were within 0.1 eV of VASP's. Its effect on the slabs is untested.", "warnings": ["Under this face, CdZnTe₂'s ordered cell has planes with unlike shares of Cd and Zn, where a random alloy's are alike. So its bare levels and the values belong to this ordering and ending, and needn't be the alloy's.", "CdZnTe₂ is a small ordered cell, which stands for a crystal whose mixed atoms are usually disordered. Its gap and band edges may differ from a random one's by a few tenths of an eV.", "Nothing tests how far the two crystals would react in time, or whether this interface could be grown. Other faces, endings or oxygen contents can give very different values."], "substrate": {"formula": "BaZnOS", "space_group": "Cmcm", "lattice_lengths_A": [3.932, 12.838, 6.094], "face": "(110)", "cells_in_the_ending": 1, "outer_planes_before_relaxing": "Zn, O₂ at 0.4 Å, Zn at 0.7 Å, S at 1.5 Å", "on_the_relaxed_bare_face": "each element's outermost atom lies at a depth of 0.0 Å for Zn, 0.4 Å for O, 1.1 Å for S and 1.5 Å for Ba", "hse06_gap_eV": 3.38, "r2scan_rvv10_gap_without_spin_orbit_coupling_eV": 2.62, "spin_orbit_coupling_included": true, "bare_ionisation_energy_eV": 5.3, "bare_electron_affinity_eV": 1.92}, "film": {"formula": "CdZnTe2", "space_group": "P-4m2", "lattice_lengths_A": [4.431, 4.431, 6.381], "face": "(100)", "cells_in_the_ending": 1, "outer_planes_before_relaxing": "ZnTe, CdTe at 2.2 Å", "on_the_relaxed_bare_face": "each element's outermost atom lies at a depth of 0.0 Å for Te, 0.8 Å for Zn and 2.4 Å for Cd", "note": "The lattice lengths are the unstrained crystal's, and the bare levels the strained film's.", "hse06_gap_eV": 1.53, "r2scan_rvv10_gap_without_spin_orbit_coupling_eV": 1.36, "spin_orbit_coupling_included": true, "bare_ionisation_energy_eV": 5.41, "bare_electron_affinity_eV": 3.88}, "fit": "3 cells of CdZnTe₂(100) on 2 of BaZnOS(110), with [001] along [001], in 81.8 Å² and 140 atoms; the film is strained by +1.0% and −4.5% in the plane and +2.2% along its normal", "values": {"valence_offset_eV": 0.32, "conduction_offset_eV": -1.53, "work_of_separation_J_per_m2": 0.64, "shortest_distance_across_A": 1.94, "interface_dipole_eV": 0.43, "alignment": "straddling (type I), with the lower conduction edge in CdZnTe₂ and the higher valence edge in CdZnTe₂"}, "standard_errors": {}, "definitions": {"valence_offset_eV": "The film's valence edge less the substrate's.", "conduction_offset_eV": "The film's conduction edge less the substrate's.", "work_of_separation_J_per_m2": "The energy to part the interface into two relaxed slabs, with the film still strained.", "shortest_distance_across_A": "The shortest distance between an atom of the substrate and one of the film.", "interface_dipole_eV": "How far joining raises the film's levels against the substrate's, from where a common vacuum level puts them."}, "search": ["the learned potential PET-MAD, with D3's dispersion, relaxed 48 placings of 6 pairs of endings, and has a work of separation of 0.69 J/m² for this one", "BaZnOS ends, before relaxing and in one cell of its face, in Zn, O₂ at 0.4 Å, Zn at 0.7 Å, S at 1.5 Å", "CdZnTe₂ ends, before relaxing and in one cell of its face, in ZnTe, CdTe at 2.2 Å", "CdZnTe₂'s indices are on its ordered cell's axes, and its (100) is the (110) face of its parent zincblende"], "other_endings": ["in the same DFT with CdZnTe₂ ending in CdTe, ZnTe at 2.2 Å, which ranks 0.05 J/m² behind: valence offset +0.29 eV, conduction offset −1.56 eV, dipole +0.27 eV and work of separation 0.59 J/m², with a bare ionisation energy of 5.27 eV for CdZnTe₂ and Cd–O nearest across (its joined cell's furthest atom, of Cd, moved 0.81 Å)", "in the same DFT with BaZnOS ending in Ba, S at 0.3 Å, Zn at 1.1 Å, O₂ at 1.5 Å and CdZnTe₂ ending in CdTe, ZnTe at 2.2 Å, which ranks 0.17 J/m² behind: valence offset +1.05 eV, conduction offset −0.80 eV, dipole +1.70 eV and work of separation 0.56 J/m², with a bare ionisation energy of 4.62 eV for BaZnOS, a bare ionisation energy of 5.27 eV for CdZnTe₂ and Cd–S nearest across (its joined cell's furthest atom, of Cd, moved 0.72 Å)"], "bonding": "shortest distance across 1.94 Å (Zn–O, the film's atom first); contacts within 1.17 times their covalent radii and 0.7 Å of both atoms' shortest: Zn–O 2.4 per nm² at 1.94–1.95 Å, Te–Zn 3.7 per nm² at 2.66–2.85 Å", "structure": {"cell_A": [[6.094, 0.0, 0.0], [0.0, 13.426, 0.0], [0.0, 0.0, 53.76]], "symbols": "S Ba Ba S Zn O O Zn S Ba Ba S Zn O O Zn S Ba Ba S Zn O O Zn S Ba Ba S Zn O O Zn S Ba Ba S Zn O O Zn S Ba Ba S Zn O O Zn S Ba Ba S Zn O O Zn S Ba Ba S Zn O O Zn S Ba Ba S Zn O O Zn S Ba Ba S Zn O O Zn Cd Te Zn Te Cd Te Zn Te Cd Te Zn Te Cd Te Zn Te Cd Te Zn Te Cd Te Zn Te Cd Te Zn Te Cd Te Zn Te Cd Te Zn Te Cd Te Zn Te Cd Te Zn Te Cd Te Zn Te Cd Te Zn Te Cd Te Zn Te Cd Te Zn Te", "substrate_atoms": 80, "positions_from_the_learned_potential_A": [[1.52, 3.46, 6.7], [4.57, 2.95, 7.28], [1.52, 0.07, 7.94], [4.57, 6.02, 8.03], [1.52, 3.24, 8.96], [3.06, 2.08, 9.44], [6.07, 2.08, 9.44], [4.57, 0.82, 9.76], [1.52, 5.02, 10.52], [4.57, 3.99, 10.89], [1.52, 1.37, 11.67], [4.57, 0.29, 12.02], [1.52, 4.47, 12.78], [3.05, 3.26, 13.15], [0.0, 3.26, 13.15], [4.57, 2.05, 13.52], [1.52, 6.21, 14.31], [4.57, 5.15, 14.63], [1.52, 2.52, 15.43], [4.57, 1.46, 15.76], [1.52, 5.62, 16.54], [3.05, 4.41, 16.91], [0.0, 4.41, 16.91], [4.57, 3.2, 17.28], [1.52, 0.65, 18.06], [4.57, 6.3, 18.39], [1.52, 3.67, 19.19], [4.57, 2.61, 19.52], [1.51, 0.06, 20.35], [3.02, 5.5, 20.64], [6.09, 5.5, 20.6], [4.56, 4.36, 21.12], [1.57, 1.75, 22.0], [4.59, 0.89, 22.09], [1.5, 4.78, 23.04], [4.52, 3.83, 23.39], [1.4, 0.82, 24.14], [2.82, 12.9, 24.67], [5.98, 13.11, 23.82], [4.71, 5.76, 24.74], [1.52, 10.18, 6.7], [4.57, 9.67, 7.28], [1.52, 6.78, 7.94], [4.57, 12.74, 8.03], [1.52, 9.95, 8.96], [3.06, 8.79, 9.44], [6.07, 8.79, 9.44], [4.57, 7.54, 9.76], [1.52, 11.73, 10.52], [4.57, 10.7, 10.89], [1.52, 8.08, 11.67], [4.57, 7.0, 12.02], [1.52, 11.18, 12.78], [3.05, 9.97, 13.15], [0.0, 9.97, 13.15], [4.57, 8.76, 13.52], [1.52, 12.92, 14.31], [4.57, 11.86, 14.63], [1.52, 9.24, 15.43], [4.57, 8.17, 15.76], [1.52, 12.33, 16.54], [3.05, 11.12, 16.91], [0.0, 11.12, 16.91], [4.57, 9.91, 17.28], [1.52, 7.36, 18.06], [4.57, 13.01, 18.39], [1.52, 10.39, 19.19], [4.57, 9.32, 19.52], [1.51, 6.72, 20.31], [3.04, 12.29, 20.66], [6.08, 12.26, 20.59], [4.55, 11.09, 21.08], [1.58, 8.48, 21.77], [4.58, 7.48, 22.06], [1.45, 11.33, 22.86], [4.48, 10.26, 23.23], [1.46, 7.92, 24.03], [3.07, 6.83, 24.7], [0.03, 6.7, 23.86], [4.53, 12.14, 24.43], [4.95, 9.81, 46.36], [3.52, 12.05, 47.06], [2.41, 12.05, 44.7], [0.98, 9.81, 44.62], [5.41, 9.8, 42.38], [3.74, 12.04, 42.38], [2.36, 12.04, 40.12], [0.95, 9.8, 40.11], [5.41, 9.8, 37.85], [3.74, 12.04, 37.85], [2.36, 12.04, 35.59], [0.95, 9.8, 35.58], [5.41, 9.8, 33.32], [3.74, 12.04, 33.32], [2.38, 11.96, 31.02], [0.84, 9.82, 30.92], [5.58, 9.75, 28.38], [3.71, 11.91, 28.66], [2.25, 12.31, 26.45], [1.21, 9.73, 26.12], [4.95, 0.86, 46.36], [3.52, 3.1, 47.06], [2.41, 3.1, 44.7], [0.98, 0.86, 44.62], [5.41, 0.85, 42.38], [3.74, 3.09, 42.38], [2.36, 3.09, 40.12], [0.95, 0.85, 40.11], [5.41, 0.85, 37.85], [3.74, 3.09, 37.85], [2.36, 3.09, 35.59], [0.95, 0.85, 35.58], [5.41, 0.85, 33.32], [3.74, 3.09, 33.32], [2.28, 3.06, 31.18], [0.95, 0.79, 31.05], [5.2, 0.77, 28.96], [3.78, 3.16, 29.05], [1.86, 3.2, 27.4], [0.72, 1.07, 26.66], [4.95, 5.34, 46.36], [3.52, 7.57, 47.06], [2.41, 7.57, 44.7], [0.98, 5.34, 44.62], [5.41, 5.32, 42.38], [3.74, 7.56, 42.38], [2.36, 7.57, 40.12], [0.95, 5.33, 40.11], [5.41, 5.32, 37.85], [3.74, 7.56, 37.85], [2.36, 7.57, 35.59], [0.95, 5.33, 35.58], [5.41, 5.32, 33.32], [3.74, 7.56, 33.32], [2.36, 7.68, 31.07], [1.03, 5.38, 31.16], [5.38, 5.44, 29.04], [3.74, 7.63, 28.77], [2.49, 7.27, 26.5], [0.66, 5.31, 26.64]], "relaxed_positions_A": [[1.52, 3.46, 6.7], [4.57, 2.95, 7.28], [1.52, 0.07, 7.94], [4.57, 6.02, 8.03], [1.52, 3.24, 8.96], [3.06, 2.08, 9.44], [6.07, 2.08, 9.44], [4.57, 0.82, 9.76], [1.52, 5.02, 10.52], [4.57, 3.99, 10.89], [1.52, 1.37, 11.67], [4.57, 0.29, 12.02], [1.52, 4.47, 12.78], [3.05, 3.26, 13.15], [0.0, 3.26, 13.15], [4.57, 2.05, 13.52], [1.52, 6.21, 14.31], [4.57, 5.15, 14.63], [1.52, 2.52, 15.43], [4.57, 1.46, 15.76], [1.52, 5.62, 16.54], [3.05, 4.41, 16.91], [0.0, 4.41, 16.91], [4.57, 3.2, 17.28], [1.52, 0.65, 18.06], [4.57, 6.3, 18.39], [1.52, 3.67, 19.19], [4.57, 2.61, 19.52], [1.51, 0.05, 20.34], [3.02, 5.5, 20.66], [6.09, 5.5, 20.63], [4.55, 4.36, 21.11], [1.58, 1.75, 21.99], [4.59, 0.87, 22.09], [1.49, 4.78, 22.99], [4.51, 3.82, 23.4], [1.41, 0.81, 24.1], [2.82, 12.92, 24.69], [5.99, 13.11, 23.85], [4.71, 5.75, 24.72], [1.52, 10.18, 6.7], [4.57, 9.67, 7.28], [1.52, 6.78, 7.94], [4.57, 12.74, 8.03], [1.52, 9.95, 8.96], [3.06, 8.79, 9.44], [6.07, 8.79, 9.44], [4.57, 7.54, 9.76], [1.52, 11.73, 10.52], [4.57, 10.7, 10.89], [1.52, 8.08, 11.67], [4.57, 7.0, 12.02], [1.52, 11.18, 12.78], [3.05, 9.97, 13.15], [0.0, 9.97, 13.15], [4.57, 8.76, 13.52], [1.52, 12.92, 14.31], [4.57, 11.86, 14.63], [1.52, 9.24, 15.43], [4.57, 8.17, 15.76], [1.52, 12.33, 16.54], [3.05, 11.12, 16.91], [0.0, 11.12, 16.91], [4.57, 9.91, 17.28], [1.52, 7.36, 18.06], [4.57, 13.01, 18.39], [1.52, 10.39, 19.19], [4.57, 9.32, 19.52], [1.51, 6.71, 20.3], [3.03, 12.28, 20.67], [6.07, 12.27, 20.62], [4.54, 11.09, 21.08], [1.58, 8.47, 21.78], [4.59, 7.49, 22.05], [1.44, 11.33, 22.85], [4.47, 10.26, 23.24], [1.48, 7.89, 24.03], [3.08, 6.84, 24.73], [0.03, 6.7, 23.87], [4.53, 12.13, 24.44], [4.94, 9.82, 46.39], [3.51, 12.06, 47.09], [2.4, 12.06, 44.72], [0.97, 9.82, 44.64], [5.4, 9.81, 42.41], [3.73, 12.05, 42.4], [2.35, 12.05, 40.14], [0.94, 9.81, 40.14], [5.4, 9.81, 37.88], [3.73, 12.05, 37.87], [2.35, 12.05, 35.61], [0.94, 9.81, 35.61], [5.4, 9.81, 33.35], [3.73, 12.05, 33.34], [2.38, 11.95, 31.03], [0.82, 9.82, 30.94], [5.56, 9.76, 28.37], [3.7, 11.92, 28.66], [2.22, 12.34, 26.45], [1.2, 9.75, 26.15], [4.94, 0.87, 46.39], [3.51, 3.11, 47.09], [2.4, 3.11, 44.72], [0.97, 0.87, 44.64], [5.4, 0.86, 42.41], [3.73, 3.1, 42.4], [2.35, 3.1, 40.14], [0.94, 0.86, 40.14], [5.4, 0.86, 37.88], [3.73, 3.1, 37.87], [2.35, 3.1, 35.61], [0.94, 0.86, 35.61], [5.4, 0.86, 33.35], [3.73, 3.1, 33.34], [2.27, 3.07, 31.19], [0.95, 0.79, 31.08], [5.21, 0.77, 28.97], [3.78, 3.15, 29.07], [1.85, 3.19, 27.42], [0.68, 1.09, 26.64], [4.94, 5.35, 46.39], [3.51, 7.58, 47.09], [2.4, 7.58, 44.72], [0.97, 5.34, 44.64], [5.4, 5.33, 42.41], [3.73, 7.57, 42.4], [2.35, 7.57, 40.14], [0.94, 5.34, 40.14], [5.4, 5.33, 37.88], [3.73, 7.57, 37.87], [2.35, 7.57, 35.61], [0.94, 5.34, 35.61], [5.4, 5.33, 33.35], [3.73, 7.57, 33.34], [2.36, 7.7, 31.08], [1.02, 5.39, 31.18], [5.39, 5.44, 29.06], [3.74, 7.64, 28.8], [2.49, 7.28, 26.52], [0.65, 5.31, 26.66]], "largest_force_eV_per_A": 0.04}, "run_times": ["structure search with the learned potential PET-MAD and D3 (140 atoms): 309 s on 16 vCPUs (AMD EPYC).", "r²SCAN+rVV10 potentials and edges of a bulk crystal in our DFT code, 2 runs (4 to 8 atoms): 5 to 7 s each on 16 vCPUs (AMD EPYC, Intel Xeon).", "HSE06 band edges of a bulk crystal in our DFT code, 2 runs (4 to 8 atoms): 8 to 10 s each on 16 vCPUs (AMD EPYC).", "r²SCAN+rVV10 relaxation of a slab in our DFT code, 7 runs (60 to 140 atoms): 63 to 725 s each on 16 vCPUs (AMD EPYC, Intel Xeon).", "r²SCAN+rVV10 single point of a slab in our DFT code, 7 runs (60 to 140 atoms): 61 to 411 s each on 16 vCPUs (AMD EPYC, Intel Xeon)."]}